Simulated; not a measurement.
{"formula": "CsGdTe3O8", "space_group": "R-3", "property": "magnetic ordering temperature, exchange couplings and magnons", "method": {"name": "r²SCAN fit to collinear orders' energies, with a classical Monte Carlo", "program": "The DFT code and UppASD 6.0.2", "known_error": "Our tests had too few crystals with such spins to give its error."}, "notes": ["These values belong to the calculated collinear order, which may well not be the real one, and another order would have others.", "The couplings are from the energies of collinear orders, with the relaxed crystal held. 9 runs were made, in cells of up to 52 atoms. The k-meshes have 12 to 25 points.", "An element's sites are numbered as they come in the structure.", "The values leave out spin–orbit coupling.", "The remaining notes are on the crystal's structure and ground state.", "The gap in r²SCAN is typically 20 to 30% too narrow, by our tests.", "r²SCAN can choose the wrong magnetic order, or give one to a crystal that really has none."], "caution": "Some of these results are doubtful; see the notes after them.", "values": {"curie_temperature_K": null}, "structure": {"cell": {"a": 7.354, "c": 29.334}, "sites": [["Cs", "6c", 0, 0, 0.1422], ["Gd", "3a", 0, 0, 0], ["Gd", "3b", 0, 0, 0.5], ["Te", "18f", 0.0013, 0.501, 0.9403], ["O", "6c", 0, 0, 0.2626], ["O", "6c", 0, 0, 0.3845], ["O", "18f", 0.0051, 0.2513, 0.9507], ["O", "18f", 0.0363, 0.5123, 0.1223]], "relaxed_in": "r²SCAN", "starting_structure": "a guess, made by putting other elements into another crystal's structure, and relaxing or resizing it with learned potentials"}, "ground_state": {"method": "r²SCAN", "program": "dft", "energy_above_hull_meV_per_atom": 0, "magnetic_order": "ferromagnetic", "kind_of_order_is_decided_in_this_method": false}, "notes_on_the_results": {"notes": ["The fit is too poor for any of the figures below to be given as a value. Such a misfit comes from couplings of more than two spins, from orbitals that are filled differently in different orders, or from longer couplings than could be fitted.", "They are fitted to E = −Σ J e·e over pairs of unit vectors, so a positive J favours parallel spins. There are 3 couplings, out to 7.4 Å, which take in those of longer bonds. Of the couplings, 2 are too small to tell from none, and taken as none. The fit misses the energies by 0.00 meV per spin, where those energies span 0.00 meV per spin. The spins are Gd1 7.0 and Gd2 7.0 μB, by the orders' net moments.", "No coupling reaches 0.01 meV, so its spins are as good as free, and there are no values.", "The remaining notes are on the crystal's structure and ground state.", "The magnetic order is undecided, since the lowest states are too close to rank with confidence."]}, "run_times": {"this_property": ["r²SCAN single point, 7 runs (52 atoms, 12 k-points, spin-polarised): 16 to 39 s each on 16 vCPUs, summing to 3.1 min.", "r²SCAN single point, 2 runs (26 atoms, 25 k-points, spin-polarised): 43 to 44 s each on 4 vCPUs (Intel Xeon).", "Together these used 56 vCPU-minutes."]}}